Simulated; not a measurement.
{"material": "Pnma BaCu₂S₂(101) on R-3m NaYS₂(0001)", "family": "junctions of semiconductors and insulators", "design": {"substrate": "NaYS2", "film": "BaCu2S2", "fit": 1}, "method": "One abrupt interface between two stoichiometric slabs in vacuum, at 0 K, with the film strained to the substrate. Indices are on the axes of each space group's standard setting. Each crystal was relaxed beforehand in r²SCAN+rVV10 in VASP. The learned potential PET-MAD ranked its faces and endings, and with D3 chose the arrangement, and but for magnetic metals and some other magnets set the film's thinning and inner displacements and each slab's far face, which DFT holds as they are. r²SCAN+rVV10 in our DFT code (PAW, 480 eV, dipole correction) relaxed up to 6 Å on each side of the interface, and the same atoms of each slab alone, for up to three pairs of endings. The values are those of the pair with the highest work of separation less the cost of its two cuts, which is the potential's less what the bare slabs gain in DFT. Band edges are those of the unstrained bulk crystals in HSE06, plus any spin–orbit shift from r²SCAN in VASP, lined up by the atoms' potentials in each slab's middle, and followed to the interface along any field there.", "check_against_measurements": {"summary": "The valence offsets were compared with published measurements on 103 pairs, whatever face was measured, and the conduction offsets on 40, many of them derived from measured gaps. They were 0.91 and 0.93 eV off (root mean square). Half of the valence offsets were within 0.38 eV, but 19 missed by over 1 eV, and the worst by 3.9 eV. Sorted afterwards, those with a face that is said to be made neutral by a partly filled plane, or with a warning of a field, did no better than predicting no change, and those with a gap of over 6 eV were about 1.2 eV off. The work and the dipole are unchecked. About a fifth of the library was added after this comparison: most of its magnets, ordered alloys and semimetals, every crystal of over 24 atoms, and those with Pr, Nd or a noble gas.", "properties": {"valence offset": {"bar": "missed, with a mean error in a change of 0.92 eV, against a bar of 0.35 and 1.76 for predicting no change", "least_change_taken_as_resolved": "0.95 eV"}, "conduction offset": {"bar": "missed, with a mean error in a change of 0.70 eV, against a bar of 0.35 and 1.42 for predicting no change", "least_change_taken_as_resolved": "0.95 eV"}}}, "known_limit": "Our DFT code often warns that a k-mesh, which is shifted off Γ, lacks the crystal's symmetry. For 107 bulk crystals with that warning, the HSE06 gaps were within 0.1 eV of VASP's. Its effect on the slabs is untested.", "warnings": ["Nothing tests how far the two crystals would react in time, or whether this interface could be grown. Other faces, endings or oxygen contents can give very different values."], "caution": "Some of these results are doubtful; see the notes after them.", "substrate": {"formula": "NaYS2", "space_group": "R-3m", "lattice_lengths_A": [3.959, 3.959, 19.667], "face": "(0001)", "cells_in_the_ending": 2, "outer_planes_before_relaxing": "Na, S₂ at 1.8 Å", "on_the_relaxed_bare_face": "each element's outermost atom lies at a depth of 0.0 Å for Na, 1.3 Å for S and 2.9 Å for Y", "hse06_gap_eV": 3.18, "r2scan_rvv10_gap_without_spin_orbit_coupling_eV": 2.63, "spin_orbit_coupling_included": true, "bare_ionisation_energy_eV": 3.83, "bare_electron_affinity_eV": 0.65}, "film": {"formula": "BaCu2S2", "space_group": "Pnma", "lattice_lengths_A": [9.189, 4.003, 10.32], "face": "(101)", "cells_in_the_ending": 1, "outer_planes_before_relaxing": "CuS, S at 0.6 Å, BaCu at 0.9 Å, BaCu at 1.8 Å", "on_the_relaxed_bare_face": "each element's outermost atom lies at a depth of 0.0 Å for S, 0.7 Å for Cu and 1.0 Å for Ba", "note": "The lattice lengths are the unstrained crystal's, and the bare levels the strained film's.", "hse06_gap_eV": 2.03, "r2scan_rvv10_gap_without_spin_orbit_coupling_eV": 1.29, "spin_orbit_coupling_included": true, "bare_ionisation_energy_eV": 5.13, "bare_electron_affinity_eV": 3.1}, "fit": "1 cell of BaCu₂S₂(101) on 4 of NaYS₂(0001), with [010] along [11-20], in 54.3 Å² and 128 atoms; the film is strained by −0.8% and −1.1% in the plane and +1.0% along its normal", "values": {"valence_offset_eV": 2.09, "conduction_offset_eV": 0.94, "work_of_separation_J_per_m2": 0.8, "shortest_distance_across_A": 2.59, "interface_dipole_eV": 3.38, "alignment": "staggered (type II), with the lower conduction edge in NaYS₂ and the higher valence edge in BaCu₂S₂"}, "standard_errors": {}, "definitions": {"valence_offset_eV": "The film's valence edge less the substrate's.", "conduction_offset_eV": "The film's conduction edge less the substrate's.", "work_of_separation_J_per_m2": "The energy to part the interface into two relaxed slabs, with the film still strained.", "shortest_distance_across_A": "The shortest distance between an atom of the substrate and one of the film.", "interface_dipole_eV": "How far joining raises the film's levels against the substrate's, from where a common vacuum level puts them."}, "search": ["the learned potential PET-MAD, with D3's dispersion, relaxed 48 placings of 3 pairs of endings, and has a work of separation of 0.91 J/m² for this one", "NaYS₂(0001) is made neutral by a partly filled outer plane, and ends, before relaxing and in 2 cells of its face, in Na, S₂ at 1.8 Å", "BaCu₂S₂ ends, before relaxing and in one cell of its face, in CuS, S at 0.6 Å, BaCu at 0.9 Å, BaCu at 1.8 Å"], "other_endings": ["in the same DFT with BaCu₂S₂ ending in S, BaCu at 1.2 Å, CuS at 2.1 Å, S₂ at 3.1 Å, which ranks 0.07 J/m² behind: valence offset +0.78 eV, conduction offset −0.37 eV, dipole +2.06 eV and work of separation 0.77 J/m², with a bare ionisation energy of 5.11 eV for BaCu₂S₂ and S–Na nearest across (its joined cell's furthest atom, of Na, moved 1.87 Å; less sure, for a rearranged joined cell)", "in the same DFT with BaCu₂S₂ ending in S₂, BaCu at 0.6 Å, Cu at 1.0 Å, Cu at 1.5 Å, which ranks 0.17 J/m² behind: valence offset +1.70 eV, conduction offset +0.55 eV, dipole +2.70 eV and work of separation 0.64 J/m², with a bare ionisation energy of 4.83 eV for BaCu₂S₂ and S–Na nearest across (its joined cell's furthest atom, of Ba, moved 1.23 Å; less sure, for a rearranged joined cell)"], "bonding": "shortest distance across 2.59 Å (S–Na, the film's atom first); contacts within 1.17 times their covalent radii and 0.7 Å of both atoms' shortest: S–Na 3.7 per nm² at 2.59–2.63 Å, Ba–S 5.5 per nm² at 3.30–3.34 Å", "structure": {"cell_A": [[-1.979, 3.428, 0.0], [-11.876, -6.857, 0.0], [0.0, 0.0, 61.44]], "symbols": "Na S S Y Y S S Na Na S S Y Y S S Na Na S S Y Y S S Na Na S S Y Y S S Na Na S S Y Y S S Na Na S S Y Y S S Na S S Cu Ba Cu Cu Ba Cu S S S Cu S Ba Cu Cu Ba S Cu S S S Cu Ba Cu Cu Ba Cu S S S Cu S Ba Cu Cu Ba S Cu S S S Cu Ba Cu Cu Ba Cu S S S Cu S Ba Cu Cu Ba S Cu S S S Cu Ba Cu Cu Ba Cu S S S Cu S Ba Cu Cu Ba S Cu S", "substrate_atoms": 48, "positions_from_the_learned_potential_A": [[-3.99, -0.02, 6.77], [-5.93, -1.14, 8.18], [-2.0, -1.15, 8.12], [-1.96, 1.15, 9.63], [-3.98, -2.3, 9.7], [-3.94, 0.01, 11.17], [-0.02, -0.01, 11.18], [-1.98, -1.14, 12.95], [-5.94, -1.14, 12.95], [-3.96, -2.29, 14.71], [-1.98, 1.14, 14.71], [-0.0, 0.0, 16.23], [-3.96, 0.0, 16.23], [-1.98, -1.14, 17.74], [-5.94, -1.14, 17.74], [-1.98, 1.14, 19.51], [-3.96, -2.29, 19.51], [-3.99, -0.03, 21.3], [-13.85, -3.43, 21.25], [-5.92, -1.14, 22.82], [-3.92, 2.29, 22.78], [-1.97, 1.14, 24.25], [-5.94, 1.13, 24.38], [-3.78, 0.09, 25.86], [-9.93, -3.45, 6.77], [-11.87, -4.56, 8.18], [-7.93, -4.58, 8.12], [-7.9, -2.28, 9.63], [-9.92, -5.73, 9.7], [-9.88, -3.41, 11.17], [-5.96, -3.44, 11.18], [-7.92, -4.57, 12.95], [-11.88, -4.57, 12.95], [-9.9, -5.71, 14.71], [-7.92, -2.29, 14.71], [-5.94, -3.43, 16.23], [-9.9, -3.43, 16.23], [-7.92, -4.57, 17.74], [-11.88, -4.57, 17.74], [-7.92, -2.29, 19.51], [-9.9, -5.71, 19.51], [-9.86, -3.41, 21.31], [-7.91, -0.01, 21.35], [-11.91, -4.59, 22.78], [-9.91, -1.16, 22.81], [-7.92, -2.3, 24.48], [-11.88, -2.29, 24.24], [-10.16, -3.57, 25.84], [-4.75, 1.73, 54.67], [-10.23, -3.71, 54.32], [-3.0, 0.45, 54.1], [-13.31, -3.21, 53.94], [-8.46, -2.69, 53.34], [-10.77, -1.74, 53.15], [-5.52, -1.01, 52.94], [-4.14, 2.08, 52.44], [-8.64, -0.51, 52.5], [-1.91, 1.08, 52.11], [-11.99, -2.45, 51.25], [-12.0, -4.74, 51.1], [-5.54, 1.26, 50.79], [-9.16, -3.1, 50.33], [-7.7, 0.04, 50.4], [-4.58, -0.48, 49.56], [-3.11, 2.67, 49.52], [-6.73, -1.68, 49.13], [-12.1, -2.51, 48.78], [-12.14, -4.81, 48.58], [-10.26, -1.44, 47.78], [-3.53, 0.15, 47.52], [-8.12, -2.49, 47.37], [-6.71, 0.6, 47.06], [-1.58, 1.26, 46.75], [-4.04, 2.16, 46.22], [-10.79, -4.03, 45.92], [-9.38, -0.94, 45.61], [-2.1, 3.27, 45.45], [-7.25, -2.0, 45.2], [-5.37, 1.37, 44.4], [-5.4, -0.93, 44.2], [-10.78, -1.76, 43.84], [-2.51, 0.75, 43.45], [-12.93, -2.96, 43.42], [-9.83, -3.51, 42.63], [-8.37, -0.37, 42.59], [-11.98, -4.71, 42.2], [-5.48, 1.32, 41.84], [-5.51, -0.98, 41.65], [-3.63, 2.39, 40.85], [-8.78, -2.88, 40.59], [-1.5, 1.33, 40.44], [-11.96, -2.43, 40.13], [-6.83, -1.77, 39.82], [-9.29, -0.87, 39.29], [-4.17, -0.21, 38.99], [-2.76, 2.89, 38.68], [-7.35, 0.24, 38.52], [-12.5, -5.03, 38.27], [-10.62, -1.66, 37.47], [-10.65, -3.96, 37.27], [-4.15, 2.07, 36.91], [-7.76, -2.28, 36.52], [-6.3, 0.87, 36.49], [-3.2, 0.31, 35.7], [-13.62, -3.4, 35.66], [-5.35, -0.89, 35.27], [-10.73, -1.71, 34.91], [-10.76, -4.02, 34.72], [-8.89, -0.64, 33.91], [-2.16, 0.94, 33.66], [-6.75, -1.7, 33.51], [-5.34, 1.39, 33.2], [-11.97, -4.71, 32.87], [-2.63, 2.96, 32.47], [-9.2, -3.11, 32.01], [-7.53, 0.13, 30.68], [-12.58, -2.78, 31.57], [-5.9, -1.21, 31.47], [-4.05, 2.15, 30.48], [-4.15, -0.19, 30.4], [-9.18, -0.82, 29.5], [-1.19, 1.51, 29.77], [-11.73, -2.29, 29.4], [-8.94, -2.97, 28.87], [-7.84, -0.0, 26.75], [-10.82, -4.06, 28.31], [-5.64, 1.26, 28.89], [-5.12, -0.73, 28.0]], "relaxed_positions_A": [[-3.99, -0.02, 6.77], [-5.93, -1.14, 8.18], [-2.0, -1.15, 8.12], [-1.96, 1.15, 9.63], [-3.98, -2.3, 9.7], [-3.94, 0.01, 11.17], [-0.02, -0.01, 11.18], [-1.98, -1.14, 12.95], [-5.94, -1.14, 12.95], [-3.96, -2.29, 14.71], [-1.98, 1.14, 14.71], [0.0, 0.0, 16.23], [-3.96, 0.0, 16.23], [-1.98, -1.14, 17.74], [-5.94, -1.14, 17.74], [-1.98, 1.14, 19.51], [-3.96, -2.29, 19.51], [-3.99, -0.03, 21.27], [-13.85, -3.43, 21.22], [-5.93, -1.14, 22.82], [-3.93, 2.3, 22.77], [-1.97, 1.14, 24.23], [-5.93, 1.14, 24.34], [-3.79, 0.09, 25.86], [-9.93, -3.45, 6.77], [-11.87, -4.56, 8.18], [-7.93, -4.58, 8.12], [-7.9, -2.28, 9.63], [-9.92, -5.73, 9.7], [-9.88, -3.41, 11.17], [-5.96, -3.44, 11.18], [-7.92, -4.57, 12.95], [-11.88, -4.57, 12.95], [-9.9, -5.71, 14.71], [-7.92, -2.29, 14.71], [-5.94, -3.43, 16.23], [-9.9, -3.43, 16.23], [-7.92, -4.57, 17.74], [-11.88, -4.57, 17.74], [-7.92, -2.29, 19.51], [-9.9, -5.71, 19.51], [-9.86, -3.41, 21.29], [-7.92, -0.01, 21.33], [-11.9, -4.59, 22.77], [-9.9, -1.15, 22.81], [-7.92, -2.3, 24.44], [-11.89, -2.29, 24.22], [-10.16, -3.57, 25.84], [-4.71, 1.76, 54.7], [-10.19, -3.69, 54.35], [-2.97, 0.48, 54.13], [-13.28, -3.18, 53.97], [-8.43, -2.67, 53.37], [-10.74, -1.72, 53.18], [-5.49, -0.98, 52.97], [-4.1, 2.11, 52.47], [-8.61, -0.49, 52.53], [-1.88, 1.11, 52.14], [-11.96, -2.42, 51.28], [-11.97, -4.72, 51.13], [-5.51, 1.29, 50.82], [-9.13, -3.07, 50.36], [-7.67, 0.07, 50.43], [-4.55, -0.45, 49.59], [-3.08, 2.69, 49.56], [-6.69, -1.65, 49.16], [-12.07, -2.48, 48.81], [-12.1, -4.78, 48.61], [-10.23, -1.41, 47.81], [-3.5, 0.18, 47.55], [-8.09, -2.46, 47.4], [-6.68, 0.63, 47.09], [-1.55, 1.29, 46.78], [-4.01, 2.19, 46.25], [-10.76, -4.01, 45.95], [-9.35, -0.91, 45.64], [-2.07, 3.3, 45.48], [-7.21, -1.97, 45.23], [-5.34, 1.4, 44.43], [-5.36, -0.9, 44.23], [-10.74, -1.73, 43.87], [-2.48, 0.78, 43.48], [-12.9, -2.93, 43.45], [-9.8, -3.48, 42.66], [-8.33, -0.34, 42.62], [-11.94, -4.68, 42.23], [-5.45, 1.35, 41.88], [-5.48, -0.96, 41.68], [-3.6, 2.42, 40.88], [-8.75, -2.86, 40.62], [-1.47, 1.36, 40.47], [-11.93, -2.4, 40.16], [-6.8, -1.74, 39.85], [-9.26, -0.85, 39.32], [-4.14, -0.18, 39.02], [-2.72, 2.91, 38.71], [-7.32, 0.26, 38.55], [-12.46, -5.0, 38.3], [-10.59, -1.64, 37.5], [-10.62, -3.94, 37.3], [-4.12, 2.1, 36.94], [-7.73, -2.25, 36.55], [-6.27, 0.9, 36.52], [-3.17, 0.34, 35.73], [-13.58, -3.37, 35.69], [-5.32, -0.86, 35.3], [-10.7, -1.69, 34.94], [-10.73, -3.99, 34.75], [-8.85, -0.62, 33.94], [-2.12, 0.97, 33.69], [-6.72, -1.67, 33.54], [-5.31, 1.42, 33.23], [-11.96, -4.71, 32.92], [-2.53, 3.02, 32.58], [-9.19, -3.1, 32.06], [-7.54, 0.13, 30.71], [-12.55, -2.76, 31.59], [-5.91, -1.22, 31.47], [-4.09, 2.14, 30.44], [-4.17, -0.19, 30.38], [-9.21, -0.83, 29.51], [-1.19, 1.52, 29.82], [-11.67, -2.27, 29.39], [-9.03, -3.01, 28.92], [-7.86, -0.01, 26.82], [-10.87, -4.1, 28.27], [-5.61, 1.28, 28.86], [-5.13, -0.73, 27.97]], "largest_force_eV_per_A": 0.019}, "notes_on_the_results": {"warnings": ["NaYS₂'s bare levels, and so the dipole, are those of its partly filled plane, and may be far from a real surface's. So may the line-up, where the crystals hardly bond.", "The joined cell has rearranged, moving an atom of Ba in BaCu₂S₂ by 2.2 Å, and another search could end elsewhere."]}, "run_times": ["structure search with the learned potential PET-MAD and D3 (128 atoms): 223 s on 16 vCPUs (Intel Xeon).", "r²SCAN+rVV10 potentials and edges of a bulk crystal in our DFT code, 2 runs (4 to 20 atoms): 6 to 8 s each on 16 vCPUs (AMD EPYC).", "HSE06 band edges of a bulk crystal in our DFT code (4 atoms): 6 s on 16 vCPUs (AMD EPYC).", "HSE06 band edges of a bulk crystal in our DFT code (20 atoms): 9 s on 60 vCPUs (AMD EPYC).", "r²SCAN+rVV10 relaxation of a slab in our DFT code, 7 runs (48 to 128 atoms): 27 to 833 s each on 16 vCPUs (AMD EPYC, Intel Xeon).", "r²SCAN+rVV10 single point of a slab in our DFT code, 7 runs (48 to 128 atoms): 33 to 302 s each on 16 vCPUs (AMD EPYC, Intel Xeon)."]}